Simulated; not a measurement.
{"formula": "LuRu3O9", "space_group": "P2_1/m", "property": "effective masses", "method": {"name": "r²SCAN without spin–orbit coupling or phonons, as the bare bands' conductivity masses, averaged over each edge's carriers at 300 K", "program": "The DFT code and BoltzTraP2 26.3.1", "known_error": "We have no test on magnets or on bands as narrow as its holes', whose masses depend strongly on the functional, and whose real carriers often hop as small polarons."}, "notes": ["A carrier's mass is the harmonic mean over directions.", "The distance to the next band is the least at one k-point, among the states within 0.1 eV of the edge.", "r²SCAN puts lutetium's filled 4f level too high, so it may form the valence top here or mix into it, where a real crystal's doesn't.", "The moments are held in their order, which a real crystal may have lost at 300 K. Another order, even of nearly the same energy, can halve or double a heavy mass.", "The remaining notes are on the crystal's structure and ground state.", "r²SCAN can choose the wrong magnetic order, or give one to a crystal that really has none."], "caution": "Some of these results are doubtful; see the notes after them.", "structure": {"cell": {"a": 5.101, "b": 7.23, "c": 7.981, "beta": 94.18}, "sites": [["Lu", "2e", 0.0343, 0.25, 0.4319], ["Ru", "2a", 0, 0, 0], ["Ru", "4f", 0.4633, 0.0045, 0.6939], ["O", "2e", 0.11, 0.25, 0.9848], ["O", "2e", 0.3237, 0.25, 0.6601], ["O", "2e", 0.4065, 0.25, 0.305], ["O", "4f", 0.1467, 0.5676, 0.7864], ["O", "4f", 0.2552, 0.5437, 0.4694], ["O", "4f", 0.3222, 0.5603, 0.1203]], "relaxed_in": "r²SCAN", "starting_structure": "a guess, made by putting other elements into another crystal's structure, and relaxing or resizing it with learned potentials"}, "values": {"electron_mass_mₑ": 1.6, "electron_masses_by_direction_mₑ": {"along b": 1.2, "at 2° from a": 1.3, "at 2° from the normal to the ab plane": 3.2}, "electron_density_of_states_mass_mₑ": 2.7, "effective_density_of_conduction_states_at_300_K_per_cm3": 1.1e+20, "distance_to_the_next_conduction_band_of_its_spin_eV": 0.0, "hole_mass_mₑ": 5.3, "hole_masses_by_direction_mₑ": {"along b": 3.7, "at 33° from the normal to the ab plane": 4.4, "at 33° from a": 14}, "hole_density_of_states_mass_mₑ": 9.3, "effective_density_of_valence_states_at_300_K_per_cm3": 7.1e+20, "distance_to_the_next_valence_band_of_its_spin_eV": 0.0}, "ground_state": {"method": "r²SCAN", "program": "dft", "energy_above_hull_meV_per_atom": 0, "magnetic_order": "antiferromagnetic"}, "notes_on_the_results": {"notes": ["The gap of these bands, 0.39 eV, is well under HSE06's, 1.44, but HSE06 can overstate the gaps of such compounds, so either may be the nearer.", "The real crystal may be a metal, without these band edges.", "The magnetic cell is twice as large as the crystal's primitive cell. That folds the bands, so the next band can be the same one, brought from another wavevector.", "The remaining notes are on the crystal's structure and ground state.", "Without a U, the gap in r²SCAN of a compound with moments on an open d shell can be several times too narrow.", "The ground state leaves out spin–orbit coupling, which is strong on Ru, and can change or remove the moments, and with them the order and any gap."]}, "run_times": {"this_property": ["r²SCAN single point with band energies, 11 runs (52 atoms, 72 k-points, spin-polarised): from 45 s (bands at 2 k-points) to 3.0 min (bands at 160 k-points) on 16 vCPUs (AMD EPYC), summing to 23 min.", "BoltzTraP2, band interpolation and Boltzmann transport (52 atoms, 32 bands, 640 irreducible k-points): 32 s on 4 vCPUs (AMD EPYC).", "Together these used 6.1 vCPU-hours."]}}